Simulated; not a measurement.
{"material": "Pm-3m LaPb₃(100) on I4₁/a BaWO₄(001)", "family": "metals on semiconductors and insulators", "design": {"substrate": "BaWO4", "film": "LaPb3", "fit": 1}, "method": "One abrupt interface between two stoichiometric slabs in vacuum, at 0 K, with the film strained to the substrate. Indices are on the axes of each space group's standard setting. Each crystal was relaxed beforehand in r²SCAN+rVV10 in VASP. The learned potential PET-MAD ranked its faces and endings, and with D3 chose the arrangement, and but for magnetic metals and some other magnets set the film's thinning and inner displacements and each slab's far face, which DFT holds as they are. r²SCAN+rVV10 in our DFT code (PAW, 480 eV, dipole correction) relaxed up to 6 Å on each side of the interface, and the same atoms of each slab alone, for up to three pairs of endings. The values are those of the pair with the highest work of separation less the cost of its two cuts, which is the potential's less what the bare slabs gain in DFT. Band edges are those of the unstrained bulk crystals in HSE06, plus any spin–orbit shift from r²SCAN in VASP, lined up by the atoms' potentials in each slab's middle, and followed to the interface along any field there.", "check_against_measurements": {"summary": "The barriers were compared with published measurements on 249 pairs, whatever face was measured and with a pair's two barriers related by its measured gap, and were 0.45 eV off for electrons and 0.53 for holes (root mean square), with the largest misses on wide gaps. Their differences between two substrates under one metal beat predicting none, though for electrons only narrowly without the gaps of over 5 eV, but those between two metals on one substrate didn't: they were 0.44 eV off against 0.38, though 70% of those measured at 0.2 eV or more had the right sign. The works were compared with those of 62 pairs, mostly from liquid drops on ceramics or glass and then raised by 28% (the median by which the solid metals' calculated surface energies exceed their liquids' measured surface tensions), and were 0.76 J/m² too high on average, most of all on nitrides, SiC and diamond, and their differences were worse than predicting none (1.04 against 0.54 J/m²). The dipole is unchecked. Where two metals' barriers were calculated to differ by 0.65 eV or more, the measured difference was typically a third of that, so a ranking of metals is the calculation's, and may not hold in real contacts. The 25 electron barriers that were calculated at 0.6 eV or less, with 1.5 eV or more for holes, were 0.5 eV too low on average. About a fifth of the library was added after this comparison: most of its magnets, ordered alloys and semimetals, every crystal of over 24 atoms, and those with Pr, Nd or a noble gas. Eleven electron barriers with those metals, seven of them Cr's, were then 0.77 eV off, or 0.43 without Cr on BN, which was 2.2 eV too low. Three more were stopped unfinished.", "properties": {"electron barrier": {"bar": "missed, with an error in a change of substrate of 0.63 eV, against a bar of 0.40 and 1.31 for predicting no change", "least_change_taken_as_resolved": "0.65 eV"}, "hole barrier": {"bar": "missed, with an error in a change of substrate of 0.80 eV, against a bar of 0.40 and 1.71 for predicting no change", "least_change_taken_as_resolved": "0.8 eV"}}, "failed": {"a barrier's change between two metals on one substrate": "an error of 0.44 eV, against a bar of 0.40 and 0.38 for predicting no change", "work of separation": "an error in a change of 1.04 J/m², against a bar of 0.45 and 0.54 for predicting no change"}}, "known_limit": "Against measurements of liquid metals on crystals with a gap, this method's works of separation did worse than predicting no change. They are those of ideal, clean faces, and can be many times the measured ones, above all on diamond, SiC and nitrides. Our DFT code often warns that a k-mesh, which is shifted off Γ, lacks the crystal's symmetry. For 107 bulk crystals with that warning, the HSE06 gaps were within 0.1 eV of VASP's. Its effect on the slabs is untested.", "warnings": ["Nothing tests how far the two crystals would react in time, or whether this interface could be grown. Other faces, endings or oxygen contents can give very different values."], "substrate": {"formula": "BaWO4", "space_group": "I4_1/a", "lattice_lengths_A": [5.609, 5.609, 12.56], "face": "(001)", "cells_in_the_ending": 1, "outer_planes_before_relaxing": "O₂, BaW at 1.0 Å, O₂ at 2.0 Å", "on_the_relaxed_bare_face": "each element's outermost atom lies at a depth of 0.0 Å for O, 0.9 Å for Ba and 1.0 Å for W", "hse06_gap_eV": 6.22, "r2scan_rvv10_gap_without_spin_orbit_coupling_eV": 5.19, "spin_orbit_coupling_included": true, "bare_ionisation_energy_eV": 8.03, "bare_electron_affinity_eV": 1.81}, "film": {"formula": "LaPb3", "space_group": "Pm-3m", "lattice_lengths_A": [4.921, 4.921, 4.921], "face": "(100)", "cells_in_the_ending": 1, "outer_planes_before_relaxing": "LaPb, Pb₂ at 2.5 Å", "on_the_relaxed_bare_face": "each element's outermost atom lies at a depth of 0.0 Å for Pb and 0.3 Å for La", "note": "The lattice lengths are the unstrained crystal's, and the bare levels the strained film's.", "bare_work_function_eV": 3.28}, "fit": "5 cells of LaPb₃(100) on 4 of BaWO₄(001), with [02-1] along [100], in 125.8 Å² and 204 atoms; the film is strained by +1.9% and +1.9% in the plane and −2.5% along its normal", "values": {"electron_barrier_eV": 0.72, "hole_barrier_eV": 5.49, "work_of_separation_J_per_m2": 0.62, "shortest_distance_across_A": 2.56, "interface_dipole_eV": 0.74}, "standard_errors": {}, "definitions": {"electron_barrier_eV": "The substrate's conduction edge less the Fermi level.", "hole_barrier_eV": "The Fermi level less the substrate's valence edge.", "work_of_separation_J_per_m2": "The energy to part the interface into two relaxed slabs, with the film still strained.", "shortest_distance_across_A": "The shortest distance between an atom of the substrate and one of the film.", "interface_dipole_eV": "How far joining raises the film's levels against the substrate's, from where a common vacuum level puts them."}, "search": ["the learned potential PET-MAD, with D3's dispersion, relaxed 32 placings of 2 pairs of endings, and has a work of separation of 0.76 J/m² for this one", "BaWO₄ ends, before relaxing and in one cell of its face, in O₂, BaW at 1.0 Å, O₂ at 2.0 Å", "LaPb₃ ends, before relaxing and in one cell of its face, in LaPb, Pb₂ at 2.5 Å"], "other_endings": ["in the same DFT with LaPb₃ ending in Pb₂, LaPb at 2.5 Å, which ranks 0.30 J/m² behind: electron barrier 1.92 eV, hole barrier 4.29 eV, dipole +0.41 eV and work of separation 0.33 J/m², with a bare work function of 4.15 eV for LaPb₃ and Pb–O nearest across (its joined cell's furthest atom, of Pb, moved 0.33 Å)"], "bonding": "shortest distance across 2.56 Å (La–O, the film's atom first); contacts within 1.17 times their covalent radii and 0.7 Å of both atoms' shortest: La–O 6.4 per nm² at 2.56–3.03 Å, Pb–Ba 1.6 per nm² at 3.62–3.63 Å", "structure": {"cell_A": [[11.218, 0.0, 0.0], [0.0, 11.218, 0.0], [0.0, 0.0, 46.08]], "symbols": "O O Ba W O O O O Ba W O O O O Ba W O O O O Ba W O O O O Ba W O O O O Ba W O O O O Ba W O O O O Ba W O O O O Ba W O O O O Ba W O O O O Ba W O O O O Ba W O O O O Ba W O O O O Ba W O O O O Ba W O O O O Ba W O O O O Ba W O O O O Ba W O O O O Ba W O O O O Ba W O O O O Ba W O O O O Ba W O O O O Ba W O O O O Ba W O O Pb Pb La Pb Pb Pb La Pb Pb Pb La Pb Pb Pb La Pb Pb Pb La Pb Pb Pb La Pb Pb Pb La Pb Pb Pb La Pb Pb Pb La Pb Pb Pb La Pb Pb Pb La Pb Pb Pb La Pb Pb Pb La Pb Pb Pb La Pb Pb Pb La Pb", "substrate_atoms": 144, "positions_from_the_learned_potential_A": [[1.21, 3.6, 6.99], [4.38, 2.01, 6.99], [2.81, 11.22, 7.91], [11.21, 2.8, 7.99], [4.8, 4.11, 8.94], [0.81, 1.49, 8.93], [3.53, 1.51, 10.06], [2.08, 4.1, 10.06], [0.0, 0.0, 11.05], [2.81, 2.8, 11.05], [1.51, 2.09, 12.05], [4.1, 3.52, 12.05], [4.1, 0.72, 13.19], [1.51, 4.89, 13.19], [0.0, 2.8, 14.19], [2.8, 0.0, 14.19], [2.09, 1.3, 15.19], [3.52, 4.31, 15.19], [0.72, 4.31, 16.33], [4.89, 1.3, 16.33], [2.8, 2.8, 17.33], [0.0, 0.0, 17.33], [4.31, 4.89, 18.33], [1.3, 0.72, 18.33], [1.3, 3.52, 19.47], [4.31, 2.09, 19.47], [2.79, 11.15, 20.34], [11.22, 2.8, 20.45], [4.81, 4.04, 21.49], [0.76, 1.55, 21.48], [3.64, 1.46, 22.32], [2.07, 4.12, 22.68], [0.1, 0.05, 23.57], [2.95, 2.72, 23.37], [1.91, 1.83, 24.52], [4.24, 3.23, 24.47], [1.21, 9.21, 6.99], [4.38, 7.62, 6.99], [2.81, 5.61, 7.91], [11.21, 8.41, 7.99], [4.8, 9.71, 8.94], [0.81, 7.1, 8.93], [3.53, 7.12, 10.06], [2.08, 9.71, 10.06], [0.0, 5.61, 11.05], [2.81, 8.41, 11.05], [1.51, 7.7, 12.05], [4.1, 9.13, 12.05], [4.1, 6.33, 13.19], [1.51, 10.5, 13.19], [0.0, 8.41, 14.19], [2.8, 5.61, 14.19], [2.09, 6.9, 15.19], [3.52, 9.92, 15.19], [0.72, 9.92, 16.33], [4.89, 6.9, 16.33], [2.8, 8.41, 17.33], [0.0, 5.61, 17.33], [4.31, 10.5, 18.33], [1.3, 6.33, 18.33], [1.3, 9.13, 19.47], [4.31, 7.7, 19.47], [2.79, 5.62, 20.38], [0.0, 8.41, 20.46], [4.88, 9.69, 21.47], [0.68, 7.11, 21.49], [3.56, 7.03, 22.65], [2.13, 9.57, 22.98], [11.12, 5.56, 23.55], [2.88, 8.18, 23.81], [1.7, 7.2, 24.77], [4.28, 8.79, 24.74], [6.82, 3.6, 6.99], [9.99, 2.01, 6.99], [8.41, 11.22, 7.91], [5.61, 2.8, 7.99], [10.4, 4.11, 8.94], [6.42, 1.49, 8.93], [9.14, 1.51, 10.06], [7.68, 4.1, 10.06], [5.61, 0.0, 11.05], [8.41, 2.8, 11.05], [7.12, 2.09, 12.05], [9.71, 3.52, 12.05], [9.71, 0.72, 13.19], [7.12, 4.89, 13.19], [5.61, 2.8, 14.19], [8.41, 0.0, 14.19], [7.7, 1.3, 15.19], [9.13, 4.31, 15.19], [6.33, 4.31, 16.33], [10.5, 1.3, 16.33], [8.41, 2.8, 17.33], [5.61, 0.0, 17.33], [9.92, 4.89, 18.33], [6.9, 0.72, 18.33], [6.9, 3.52, 19.47], [9.92, 2.09, 19.47], [8.43, 11.21, 20.38], [5.61, 2.8, 20.45], [10.46, 4.06, 21.48], [6.4, 1.55, 21.48], [9.16, 1.48, 22.68], [7.58, 4.14, 22.31], [5.57, 0.01, 23.5], [8.3, 2.89, 23.37], [7.01, 2.38, 24.48], [9.33, 3.79, 24.51], [6.82, 9.21, 6.99], [9.99, 7.62, 6.99], [8.41, 5.61, 7.91], [5.61, 8.41, 7.99], [10.4, 9.71, 8.94], [6.42, 7.1, 8.93], [9.14, 7.12, 10.06], [7.68, 9.71, 10.06], [5.61, 5.61, 11.05], [8.41, 8.41, 11.05], [7.12, 7.7, 12.05], [9.71, 9.13, 12.05], [9.71, 6.33, 13.19], [7.12, 10.5, 13.19], [5.61, 8.41, 14.19], [8.41, 5.61, 14.19], [7.7, 6.9, 15.19], [9.13, 9.92, 15.19], [6.33, 9.92, 16.33], [10.5, 6.9, 16.33], [8.41, 8.41, 17.33], [5.61, 5.61, 17.33], [9.92, 10.5, 18.33], [6.9, 6.33, 18.33], [6.9, 9.13, 19.47], [9.92, 7.7, 19.47], [8.42, 5.68, 20.34], [5.61, 8.41, 20.45], [10.55, 9.71, 21.49], [6.34, 7.13, 21.47], [9.1, 7.25, 22.94], [7.67, 9.79, 22.64], [5.66, 5.59, 23.5], [8.36, 8.62, 23.79], [6.95, 8.01, 24.71], [9.54, 9.59, 24.76], [6.73, 6.14, 39.09], [3.37, 7.24, 39.09], [5.6, 8.38, 36.41], [4.49, 5.01, 36.87], [6.73, 6.14, 34.12], [3.36, 7.26, 34.12], [5.61, 8.38, 31.72], [4.49, 5.01, 31.72], [6.86, 6.05, 29.21], [3.52, 7.35, 29.35], [5.63, 8.38, 26.82], [4.65, 5.16, 27.02], [8.98, 1.66, 39.09], [5.61, 2.75, 39.09], [7.85, 3.89, 36.41], [6.73, 0.52, 36.87], [8.97, 1.65, 34.12], [5.61, 2.77, 34.12], [7.85, 3.89, 31.72], [6.73, 0.53, 31.72], [8.95, 1.62, 29.32], [5.61, 2.79, 29.25], [7.95, 3.59, 26.77], [6.58, 0.4, 27.02], [2.25, 3.9, 39.09], [10.1, 5.0, 39.09], [1.12, 6.13, 36.41], [0.0, 2.76, 36.87], [2.24, 3.89, 34.12], [10.1, 5.01, 34.12], [1.12, 6.14, 31.72], [11.22, 2.77, 31.72], [2.29, 3.94, 29.31], [10.17, 4.89, 29.26], [1.35, 6.4, 27.15], [11.17, 2.67, 26.99], [4.49, 10.63, 39.09], [1.12, 0.51, 39.09], [3.36, 1.65, 36.41], [2.25, 9.49, 36.87], [4.49, 10.62, 34.12], [1.12, 0.53, 34.12], [3.36, 1.65, 31.72], [2.24, 9.5, 31.72], [4.38, 10.73, 29.2], [1.06, 0.64, 29.3], [3.25, 1.97, 26.78], [2.05, 9.86, 27.05], [0.0, 8.39, 39.09], [7.85, 9.48, 39.09], [10.09, 10.62, 36.41], [8.98, 7.25, 36.87], [11.22, 8.38, 34.12], [7.85, 9.5, 34.12], [10.1, 10.62, 31.72], [8.97, 7.26, 31.72], [0.01, 8.38, 29.39], [7.69, 9.44, 29.36], [9.86, 10.35, 27.14], [9.16, 6.91, 27.03]], "relaxed_positions_A": [[1.21, 3.6, 6.99], [4.38, 2.01, 6.99], [2.81, 11.22, 7.91], [11.21, 2.8, 7.99], [4.8, 4.11, 8.94], [0.81, 1.49, 8.93], [3.53, 1.51, 10.06], [2.08, 4.1, 10.06], [0.0, 0.0, 11.05], [2.81, 2.8, 11.05], [1.51, 2.09, 12.05], [4.1, 3.52, 12.05], [4.1, 0.72, 13.19], [1.51, 4.89, 13.19], [0.0, 2.8, 14.19], [2.8, 0.0, 14.19], [2.09, 1.3, 15.19], [3.52, 4.31, 15.19], [0.72, 4.31, 16.33], [4.89, 1.3, 16.33], [2.8, 2.8, 17.33], [0.0, 0.0, 17.33], [4.31, 4.89, 18.33], [1.3, 0.72, 18.33], [1.3, 3.52, 19.47], [4.31, 2.09, 19.47], [2.8, 11.15, 20.44], [11.22, 2.8, 20.47], [4.82, 4.08, 21.46], [0.76, 1.52, 21.46], [3.71, 1.53, 22.29], [2.0, 4.09, 22.61], [0.16, 0.07, 23.66], [2.99, 2.78, 23.35], [2.04, 1.83, 24.52], [4.27, 3.41, 24.39], [1.21, 9.21, 6.99], [4.38, 7.62, 6.99], [2.81, 5.61, 7.91], [11.21, 8.41, 7.99], [4.8, 9.71, 8.94], [0.81, 7.1, 8.93], [3.53, 7.12, 10.06], [2.08, 9.71, 10.06], [0.0, 5.61, 11.05], [2.81, 8.41, 11.05], [1.51, 7.7, 12.05], [4.1, 9.13, 12.05], [4.1, 6.33, 13.19], [1.51, 10.5, 13.19], [0.0, 8.41, 14.19], [2.8, 5.61, 14.19], [2.09, 6.9, 15.19], [3.52, 9.92, 15.19], [0.72, 9.92, 16.33], [4.89, 6.9, 16.33], [2.8, 8.41, 17.33], [0.0, 5.61, 17.33], [4.31, 10.5, 18.33], [1.3, 6.33, 18.33], [1.3, 9.13, 19.47], [4.31, 7.7, 19.47], [2.78, 5.61, 20.47], [0.0, 8.41, 20.47], [4.88, 9.7, 21.46], [0.66, 7.11, 21.49], [3.56, 7.04, 22.58], [2.14, 9.58, 22.87], [11.06, 5.53, 23.65], [2.86, 8.19, 23.75], [1.67, 7.19, 24.67], [4.3, 8.75, 24.65], [6.82, 3.6, 6.99], [9.99, 2.01, 6.99], [8.41, 11.22, 7.91], [5.61, 2.8, 7.99], [10.4, 4.11, 8.94], [6.42, 1.49, 8.93], [9.14, 1.51, 10.06], [7.68, 4.1, 10.06], [5.61, 0.0, 11.05], [8.41, 2.8, 11.05], [7.12, 2.09, 12.05], [9.71, 3.52, 12.05], [9.71, 0.72, 13.19], [7.12, 4.89, 13.19], [5.61, 2.8, 14.19], [8.41, 0.0, 14.19], [7.7, 1.3, 15.19], [9.13, 4.31, 15.19], [6.33, 4.31, 16.33], [10.5, 1.3, 16.33], [8.41, 2.8, 17.33], [5.61, 0.0, 17.33], [9.92, 4.89, 18.33], [6.9, 0.72, 18.33], [6.9, 3.52, 19.47], [9.92, 2.09, 19.47], [8.44, 11.22, 20.47], [5.61, 2.8, 20.48], [10.46, 4.08, 21.46], [6.4, 1.53, 21.47], [9.22, 1.51, 22.6], [7.51, 4.08, 22.29], [5.53, -0.05, 23.59], [8.24, 2.82, 23.35], [6.97, 2.2, 24.4], [9.2, 3.77, 24.51], [6.82, 9.21, 6.99], [9.99, 7.62, 6.99], [8.41, 5.61, 7.91], [5.61, 8.41, 7.99], [10.4, 9.71, 8.94], [6.42, 7.1, 8.93], [9.14, 7.12, 10.06], [7.68, 9.71, 10.06], [5.61, 5.61, 11.05], [8.41, 8.41, 11.05], [7.12, 7.7, 12.05], [9.71, 9.13, 12.05], [9.71, 6.33, 13.19], [7.12, 10.5, 13.19], [5.61, 8.41, 14.19], [8.41, 5.61, 14.19], [7.7, 6.9, 15.19], [9.13, 9.92, 15.19], [6.33, 9.92, 16.33], [10.5, 6.9, 16.33], [8.41, 8.41, 17.33], [5.61, 5.61, 17.33], [9.92, 10.5, 18.33], [6.9, 6.33, 18.33], [6.9, 9.13, 19.47], [9.92, 7.7, 19.47], [8.42, 5.68, 20.44], [5.61, 8.41, 20.46], [10.56, 9.72, 21.49], [6.34, 7.12, 21.45], [9.08, 7.24, 22.87], [7.66, 9.79, 22.58], [5.69, 5.66, 23.58], [8.36, 8.63, 23.74], [6.92, 8.07, 24.64], [9.55, 9.63, 24.67], [6.73, 6.17, 39.03], [3.36, 7.26, 39.03], [5.6, 8.4, 36.35], [4.48, 5.03, 36.81], [6.72, 6.16, 34.06], [3.36, 7.28, 34.06], [5.6, 8.4, 31.66], [4.48, 5.04, 31.66], [6.81, 6.12, 29.18], [3.45, 7.33, 29.31], [5.62, 8.4, 26.82], [4.64, 5.15, 27.02], [8.97, 1.68, 39.03], [5.6, 2.77, 39.03], [7.84, 3.91, 36.35], [6.72, 0.54, 36.81], [8.97, 1.67, 34.06], [5.6, 2.79, 34.06], [7.84, 3.91, 31.66], [6.72, 0.55, 31.66], [8.93, 1.61, 29.25], [5.6, 2.79, 29.21], [7.96, 3.63, 26.81], [6.56, 0.43, 27.02], [2.24, 3.92, 39.03], [10.09, 5.02, 39.03], [1.11, 6.16, 36.35], [-0.01, 2.79, 36.81], [2.24, 3.91, 34.06], [10.09, 5.04, 34.06], [1.11, 6.16, 31.66], [11.21, 2.79, 31.66], [2.28, 3.98, 29.25], [10.15, 4.95, 29.18], [1.31, 6.44, 27.11], [11.21, 2.78, 26.91], [4.48, 10.65, 39.03], [1.12, 0.53, 39.03], [3.35, 1.67, 36.35], [2.24, 9.52, 36.81], [4.48, 10.64, 34.06], [1.11, 0.55, 34.06], [3.36, 1.67, 31.66], [2.24, 9.52, 31.66], [4.4, 10.68, 29.18], [1.05, 0.63, 29.19], [3.24, 1.94, 26.82], [2.14, 9.86, 26.9], [-0.01, 8.41, 39.03], [7.85, 9.51, 39.03], [10.08, 10.64, 36.35], [8.97, 7.27, 36.81], [11.21, 8.4, 34.06], [7.84, 9.52, 34.06], [10.09, 10.64, 31.66], [8.97, 7.28, 31.66], [-0.01, 8.4, 29.34], [7.75, 9.48, 29.31], [9.89, 10.36, 27.11], [9.06, 6.94, 26.89]], "largest_force_eV_per_A": 0.021}, "run_times": ["structure search with the learned potential PET-MAD and D3 (204 atoms): 730 s on 16 vCPUs (AMD EPYC).", "r²SCAN+rVV10 potentials and edges of a bulk crystal in our DFT code (12 atoms): 6 s on 16 vCPUs (AMD EPYC).", "HSE06 band edges of a bulk crystal in our DFT code (12 atoms): 25 s on 16 vCPUs (Intel Xeon).", "r²SCAN+rVV10 relaxation of a slab in our DFT code, 5 runs (60 to 204 atoms): 32 to 1,076 s each on 16 vCPUs (AMD EPYC).", "r²SCAN+rVV10 single point of a slab in our DFT code, 2 runs (204 atoms): 376 to 377 s each on 60 vCPUs (AMD EPYC, Intel Xeon).", "r²SCAN+rVV10 single point of a slab in our DFT code, 3 runs (60 to 144 atoms): 127 to 277 s each on 16 vCPUs (AMD EPYC)."]}